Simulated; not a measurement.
{"formula": "Cr2ZrO8", "space_group": "P-3m1", "property": "phonon spectrum", "method": {"name": "harmonic phonons by finite displacements in r²SCAN+rVV10", "program": "Our DFT code for the forces and phonopy 4.13 for the interpolation, with our own scripts for the force constants and sums", "known_error": "In our tests of r²SCAN, 11 of 136 crystals with a measured structure had an imaginary mode, and in 7 crystals whose lowest mode was at 20i to 73i cm⁻¹, VASP's lay within 9 cm⁻¹ of it."}, "notes": ["The LO–TO splitting is from Born charges and ε∞ found by perturbation theory in our DFT code with r²SCAN.", "The optical frequencies at Γ are without the shift of the longitudinal modes.", "The zone's boundary is listed only where a wave doubles the cell.", "A negative frequency is an imaginary one.", "The remaining notes are on the crystal's structure and ground state.", "The gap in r²SCAN+rVV10 is typically 20 to 30% too narrow, by our tests."], "caution": "Some of these results are doubtful; see the notes after them.", "values": {"has_imaginary_modes": null, "highest_frequency_cm-1": 1098, "optical_frequencies_at_gamma_cm-1": [-3, -3, 108, 145, 145, 161, 202, 202, 208, 209, 209, 264, 325, 325, 348, 348, 355, 381, 409, 409, 425, 425, 809, 809, 809, 809, 921, 1006, 1053, 1057], "highest_longitudinal_frequency_at_gamma_cm-1": 1096, "frequencies_at_zone_boundary_cm-1": {"L": [42, 68, 68, 99, 128, 130, 151, 161, 177, 184, 211, 217, 221, 222, 279, 298, 322, 325, 327, 353, 361, 400, 406, 427, 448, 809, 820, 822, 930, 944, 1029, 1064, 1070], "A": [44, 72, 72, 74, 74, 105, 123, 123, 162, 181, 181, 198, 227, 227, 296, 302, 302, 358, 358, 373, 381, 410, 410, 428, 428, 805, 805, 813, 813, 968, 1006, 1057, 1098], "M": [71, 74, 76, 94, 109, 113, 166, 167, 169, 179, 210, 215, 221, 234, 290, 310, 317, 323, 331, 372, 374, 396, 407, 420, 451, 808, 815, 816, 948, 955, 1051, 1052, 1060]}, "dispersion_cm-1": {"(ζ, 0, 0)": {"ζ = 0": [-3, -3, 0, 0, 0, 108, 145, 156, 161, 202, 202, 208, 209, 264, 303, 325, 328, 348, 348, 355, 381, 409, 425, 425, 439, 809, 809, 809, 921, 1006, 1029, 1053, 1057], "ζ = 1/24*": [-12, -9, 12, 17, 23, 108, 146, 156, 161, 201, 201, 207, 210, 263, 304, 325, 328, 347, 348, 355, 381, 409, 424, 425, 440, 809, 809, 809, 921, 1004, 1030, 1053, 1057], "ζ = 1/4*": [33, 47, 62, 76, 99, 105, 154, 160, 177, 184, 196, 200, 220, 245, 305, 318, 325, 336, 338, 363, 377, 407, 409, 422, 448, 809, 812, 813, 931, 979, 1046, 1055, 1055], "ζ = 1/2": [71, 74, 76, 94, 109, 113, 166, 167, 169, 179, 210, 215, 221, 234, 290, 310, 317, 323, 331, 372, 374, 396, 407, 420, 451, 808, 815, 816, 948, 955, 1051, 1052, 1060]}, "(ζ, ζ, 0)": {"ζ = 0": [-3, -3, 0, 0, 0, 108, 145, 156, 161, 202, 202, 208, 209, 264, 303, 325, 328, 348, 348, 355, 381, 409, 425, 425, 439, 809, 809, 809, 921, 1006, 1029, 1053, 1057], "ζ = 1/3*": [54, 88, 88, 105, 105, 116, 159, 176, 176, 210, 210, 212, 222, 254, 254, 308, 316, 316, 332, 369, 369, 382, 419, 419, 458, 805, 816, 816, 953, 953, 1051, 1051, 1059], "ζ = 1/2": [71, 74, 76, 94, 109, 113, 166, 167, 169, 179, 210, 215, 221, 234, 290, 310, 317, 323, 331, 372, 374, 396, 407, 420, 451, 808, 815, 816, 948, 955, 1051, 1052, 1060]}, "(0, 0, ζ)": {"ζ = 0": [-3, -3, 0, 0, 0, 108, 145, 145, 161, 202, 202, 208, 209, 209, 301, 325, 325, 348, 348, 378, 381, 409, 409, 425, 425, 809, 809, 809, 809, 975, 1006, 1053, 1096], "ζ = 1/24*": [-9, -9, 5, 15, 15, 107, 145, 145, 161, 201, 201, 208, 210, 210, 301, 325, 325, 349, 349, 378, 381, 409, 409, 426, 426, 808, 808, 809, 809, 975, 1006, 1053, 1096], "ζ = 1/4*": [29, 40, 40, 55, 55, 106, 137, 137, 161, 188, 188, 204, 221, 221, 299, 312, 312, 355, 355, 376, 381, 410, 410, 427, 427, 806, 806, 812, 812, 971, 1006, 1055, 1097], "ζ = 1/2": [44, 72, 72, 74, 74, 105, 123, 123, 162, 181, 181, 198, 227, 227, 296, 302, 302, 358, 358, 373, 381, 410, 410, 428, 428, 805, 805, 813, 813, 968, 1006, 1057, 1098]}}, "density_of_states": {"bin_width_cm-1": 100, "percent_of_modes": [11, 21, 13, 20, 11, 0, 0, 0, 10, 5, 9], "percent_imaginary": 0.3}, "mean_frequency_cm-1": null, "zero_point_energy_meV_per_atom": null, "vibrational_entropy_J_per_K_mol_atoms": null, "isochoric_heat_capacity_J_per_K_mol_atoms": null}, "structure": {"cell": {"a": 5.708, "c": 5.334}, "sites": [["Cr", "2d", "1/3", "2/3", 0.3172], ["Zr", "1a", 0, 0, 0], ["O", "2d", "1/3", "2/3", 0.6112], ["O", "6i", 0.1739, 0.8261, 0.2183]], "relaxed_in": "r²SCAN+rVV10", "starting_structure": "a guess, made by putting other elements into another crystal's structure, and relaxing or resizing it with learned potentials"}, "ground_state": {"method": "r²SCAN+rVV10", "program": "our DFT code", "energy_above_hull_meV_per_atom": 0, "magnetic_order": "none"}, "notes_on_the_results": {"notes": ["The force constants are from frozen waves at 4 distinct wavevectors, on a superlattice that is at least 10 Å across. One more wave was calculated, where the interpolation was imaginary. One further wave was calculated apart, and the interpolation doesn't use it.", "It isn't settled whether any mode is imaginary. The lowest calculated mode is 3i cm⁻¹ at Γ. That mode's stiffness is within the calculation's noise of zero. It has 92% of its kinetic energy on O. O moves furthest.", "The sums over the modes don't count as values, since they need every mode to be real, which is in doubt. With every imaginary mode, which is 0.3% of all, taken as a real one of the same size, the sums over the zone give a mean frequency of 409 cm⁻¹, a zero-point energy of 76.1 meV per atom, and at 298 K an entropy of 21.1 and a heat capacity of 18.0 J/(K·mol of atoms). The lowest gap in the spectrum runs from 458 to 805 cm⁻¹.", "The dispersion's lines are in the reciprocal axes of the conventional cell, and run from Γ up to the wave that doubles the primitive cell. A point with * is interpolated, which is least sure for the lowest branches, and can make a real mode imaginary. At ζ = 0 the longitudinal modes have their shift for that direction. A mode with * that lies below the lowest calculated one may be the interpolation's own error. Here the interpolation may well make the lowest modes too soft."]}, "run_times": {"this_property": ["Our DFT code, r²SCAN+rVV10 single point (11 atoms, 6×6×6 k-mesh): 15 s on 4 vCPUs (AMD EPYC).", "Our DFT code, r²SCAN+rVV10 single point, 60 runs: from 9 s (11 atoms, 6×6×6 k-mesh) to 97 s (88 atoms, 24 k-points) on 16 vCPUs, summing to 37 min.", "Our DFT code, r²SCAN DFPT permittivity and Born charges with their ground state (11 atoms, 5×5×5 k-mesh, further k-points of its own for the field's response): 10 s on 16 vCPUs (AMD EPYC).", "phonopy, phonon spectrum and thermal properties from given force constants (11 atoms): 4 s on 4 vCPUs (AMD EPYC).", "phonopy, phonon density of states from given force constants (11 atoms): 3 s on 4 vCPUs (AMD EPYC).", "phonopy, phonon dispersion from given force constants (11 atoms): 1 s on 4 vCPUs (AMD EPYC).", "Together these used 9.9 vCPU-hours."]}}